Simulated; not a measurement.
{"series": "Core-level shifts of the host's atoms around a guest on a site of Zr next to Si on a site of Zr in monoclinic ZrO₂", "what_changes": "the guest and the charge, and with them at times the shape or the kind of site", "about": "These values are gathered from the members' own records, and the series may have further members that aren't given here. A pair of members is compared in the methods that have both. The methods disagree on it if two put it in opposite orders, each by more than any stated margin, and it's otherwise too close to tell if one is within that margin. Signs are counted likewise. A percentage is null where the mean size is within the margin. Agreement between methods doesn't show that they're right.", "quantities": [{"quantity": "the O 1s shift of any O that is bonded to H, or else of the defect's own O, or else of the one whose bonds it changes most, or if our count of bonds finds none, of the one within 5.5 Å that has the largest initial-state shift, against its own site in the perfect crystal (or, if it's on none, the mean of the sites), in eV", "methods_and_checks": ["Each is a ΔSCF shift in VASP, with a whole core hole, on r²SCAN's structure in a cell of 144 sites, and is positive for a higher binding energy. A small v is a vacancy. This method missed its lab check: r²SCAN's shifts of hosts' atoms were a mean 56% off those measured for the same bonds at surfaces, at interfaces and in films, mostly too large at charged defects and too small at neutral ones, and its shifts of guests were 89% off. That of Si–H in silicon had the wrong sign, and no metal's line was checked."], "members": [{"member": "Al_Zr–Si_Zr(-1)", "note": "The O is on or near a site of its own, 1.7 Å from the nearest part of the defect, and has 1 Si at 1.66 Å, 1 Al at 1.98 Å and 1 Zr at 2.19 Å. Another O's initial-state shift in r²SCAN is the other way, -0.83 eV against this one's +0.09.", "r²SCAN": 0.74, "HSE06": 0.72, "PBEsol": 0.67}, {"member": "Ca_Zr–Si_Zr(-2)", "note": "The O is on or near a site of its own, 1.6 Å from the nearest part of the defect, and has 1 Si at 1.62 Å, 1 Zr at 2.02 Å and 1 Ca at 2.32 Å.", "r²SCAN": 0.31, "HSE06": 0.27, "PBEsol": 0.26}, {"member": "Ga_Zr–Si_Zr(-1)", "note": "The O is on or near a site of its own, 1.7 Å from the nearest part of the defect, and has 1 Si at 1.66 Å, 1 Ga at 2.03 Å and 1 Zr at 2.15 Å. Another O's initial-state shift in r²SCAN is the other way, -0.82 eV against this one's +0.23.", "r²SCAN": 0.74, "HSE06": 0.73, "PBEsol": 0.66}, {"member": "Ge_Zr–Si_Zr(-2)", "note": "The O is on or near a site of its own, 1.6 Å from the nearest part of the defect, and has 1 Si at 1.62 Å and 1 Zr at 2.23 Å. Another O's initial-state shift in r²SCAN is the other way, +0.29 eV against this one's -0.36.", "r²SCAN": -0.04, "HSE06": -0.06, "PBEsol": -0.05}, {"member": "Ge_Zr–Si_Zr(0)", "note": "The O is on or near a site of its own, 1.7 Å from the nearest part of the defect, and has 1 Si at 1.67 Å and 2 Zr at 2.34 to 2.38 Å.", "r²SCAN": 0.27, "HSE06": 0.21, "PBEsol": 0.2}, {"member": "Hf_Zr–Si_Zr(0)", "note": "The O is on or near a site of its own, 1.6 Å from the nearest part of the defect, and has 1 Si at 1.64 Å, 1 Zr at 2.19 Å and 1 Hf at 2.21 Å. Another O's initial-state shift in r²SCAN is the other way, -0.65 eV against this one's +0.52.", "r²SCAN": 1.11, "HSE06": 1.12, "PBEsol": 1.03}, {"member": "La_Zr–Si_Zr(-1)", "note": "The O is on or near a site of its own, 1.7 Å from the nearest part of the defect, and has 1 Si at 1.67 Å, 1 Zr at 2.15 Å and 1 La at 2.39 Å. Another O shifts the other way, by -1.06 eV in r²SCAN.", "r²SCAN": 0.54, "HSE06": 0.54, "PBEsol": 0.49}, {"member": "Mg_Zr–Si_Zr(-2)", "note": "The O is on or near a site of its own, 1.6 Å from the nearest part of the defect, and has 1 Si at 1.64 Å, 1 Mg at 2.01 Å and 1 Zr at 2.07 Å.", "r²SCAN": 0.36, "HSE06": 0.33, "PBEsol": 0.31}, {"member": "Nb_Zr–Si_Zr(+1)", "note": "The O is on or near a site of its own, 1.7 Å from the nearest part of the defect, and has 1 Si at 1.69 Å and 3 Zr at 2.41 to 2.84 Å.", "r²SCAN": 0.58, "HSE06": 0.53, "PBEsol": 0.5}, {"member": "Sc_Zr–Si_Zr(-1)", "note": "The O is on or near a site of its own, 1.7 Å from the nearest part of the defect, and has 1 Si at 1.65 Å, 1 Zr at 2.22 Å and 1 Sc at 2.31 Å. Another O's initial-state shift in r²SCAN is the other way, -0.75 eV against this one's +0.09.", "r²SCAN": 0.49, "HSE06": 0.47, "PBEsol": 0.42}, {"member": "Si_Zr–Si_Zr(0)", "note": "The O is on or near a site of its own, 1.7 Å from the nearest part of the defect, and has 2 Si at 1.67 to 1.87 Å and 1 Zr at 2.31 Å. Another O's initial-state shift in r²SCAN is the other way, -0.72 eV against this one's +0.54.", "r²SCAN": 1.18, "HSE06": 1.16, "PBEsol": 1.09}], "agreement": {"margin": 0.1, "all methods": {"on_each_member's_sign": {"agree": 10, "disagree": 0, "too_close_to_tell": 1}, "on_each_pair's_order": {"agree": 47, "disagree": 0, "too_close_to_tell": 8}}, "HSE06 against r²SCAN": {"on_each_member's_sign": {"agree": 10, "disagree": 0, "too_close_to_tell": 1}, "on_each_pair's_order": {"agree": 47, "disagree": 0, "too_close_to_tell": 8}, "mean_difference": -0.0236, "mean_absolute_difference_as_percent_of_the_mean_size": 4.4, "mean_absolute_difference_in_changes_between_members_as_percent_of_their_mean_size": 5.7}, "PBEsol against r²SCAN": {"on_each_member's_sign": {"agree": 10, "disagree": 0, "too_close_to_tell": 1}, "on_each_pair's_order": {"agree": 47, "disagree": 0, "too_close_to_tell": 8}, "mean_difference": -0.0636, "mean_absolute_difference_as_percent_of_the_mean_size": 11.0, "mean_absolute_difference_in_changes_between_members_as_percent_of_their_mean_size": 5.8}}}]}